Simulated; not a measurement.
{"formula": "LaMnRuC2", "space_group": "I-4m2", "property": "plasma frequency and Fermi velocity", "method": {"name": "r²SCAN", "program": "The DFT code and BoltzTraP2 26.3.1", "known_error": "In our tests on 28 metals, its plasma frequencies missed the measured ones by 13% in the median and were mostly too high, most of all in the magnets Fe and FeSn, at 1.7 and 2.6 times the measured."}, "notes": ["BoltzTraP2 interpolated the bands from 264 irreducible k-points. The sums over the Fermi surface are at 300 K, without spin–orbit coupling. The plasma frequency is Drude's, unscreened. All electrons are taken to have one mean free path λ, which isn't calculated. Correlations that make electrons heavier are left out.", "These are the figures of the magnetic order that is given, and can change much with that order.", "The remaining notes are on the crystal's structure and ground state.", "r²SCAN can give a metal moments that are too large, or that the real one lacks, and can choose the wrong order."], "structure": {"cell": {"a": 3.57, "c": 10.946}, "sites": [["La", "2a", 0, 0, 0], ["Mn", "2c", 0, 0.5, 0.25], ["Ru", "2d", 0, 0.5, 0.75], ["C", "4e", 0, 0, 0.3455]], "relaxed_in": "r²SCAN", "starting_structure": "a guess, made by putting other elements into a known structure and scaling its cell"}, "values": {"plasma_frequency_eV": 3.62, "rms_fermi_velocity_1e5_m_per_s": 3.9, "resistivity_times_mean_free_path_1e-16_ohm_m2": 16.7, "lowest_plasma_frequency_eV": 2.79, "highest_plasma_frequency_eV": 3.98, "resistivity_times_mean_free_path_along_best_axis_1e-16_ohm_m2": 14.2, "resistivity_times_mean_free_path_along_worst_axis_1e-16_ohm_m2": 26.1, "spin_polarisation_of_current_percent": 6}, "ground_state": {"method": "r²SCAN", "program": "dft", "energy_above_hull_meV_per_atom": 150, "magnetic_order": "ferromagnetic"}, "notes_on_the_results": {"notes": ["The plasma frequency is 3.98 eV in the ab plane and 2.79 along c, with a root mean square of 3.62.", "The resistivity times λ is 14.2 × 10⁻¹⁶ Ω m² in the ab plane and 26.1 along c, with a harmonic mean of 16.7.", "The mean plasma frequency is 2.64 eV for the majority spin and 2.48 eV for the minority spin, which add in squares. In these sums the two spins have 0.16 and 0.30 states per eV and atom, with root-mean-square velocities of 4.75 and 3.33 × 10⁵ m/s. With one relaxation time, the current's spin polarisation is 6%, in favour of the majority spin."]}, "run_times": {"this_property": ["r²SCAN single point with band energies (5 atoms, 1,200 k-points, bands at 100 k-points, spin-polarised): 25 s on 4 vCPUs (AMD EPYC).", "r²SCAN single point with band energies, 2 runs (5 atoms, 1,200 k-points, spin-polarised): 15 s (bands at 320 k-points) and 16 s (bands at 264 k-points) on 16 vCPUs (AMD EPYC).", "BoltzTraP2, band interpolation and Boltzmann transport, 2 runs (5 atoms, 8 bands): 9 s (100 irreducible k-points) and 9 s (264 irreducible k-points) on 4 vCPUs (AMD EPYC).", "Together these used 11 vCPU-minutes."]}}